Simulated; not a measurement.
{"material": "amorphous Si₅₇Ta₄₃ oxynitride with 35% N", "family": "silicate, aluminate and oxynitride glasses", "design": {"Al": 0, "Mg": 0, "Sr": 0, "La": 0, "Y": 0, "Sc": 0, "Ta": 43, "Ti": 0, "nitrogen": 35}, "nominal_atomic_percent": {"Si": 19.76, "Ta": 14.9, "O": 42.47, "N": 22.87}, "method": "One small cell of this glass, which a learned potential quenched from the melt. r²SCAN in the DFT code relaxed the atoms without spin, in a cell whose volume the potential had set, and HSE06 was run on the result. A gap lies between a cell's highest filled and lowest empty levels at Γ, so tail and defect states count. The formation energy is from the elements' crystals and O₂ and N₂ molecules, with no correction. The quench is many orders of magnitude faster than any real melt's, and the glass has no hydrogen or pores, so a deposited film may be denser or lighter. This composition may crystallise, unmix or lose nitrogen when it is really melted.", "check_against_measurements": "None of these values has been checked against measurements.", "atoms_in_the_cell": {"N": 18, "O": 35, "Si": 16, "Ta": 12}, "shows_crystalline_order": false, "formation_energy_ev_per_atom": -2.145, "r2scan_gap_ev": 2.788, "hse06_gap_ev": 3.689, "relaxation": {"converged": true, "steps": 11, "energy_change_ev": -0.399, "largest_force_left_ev_per_angstrom": 0.042}, "structure_from_the_learned_potential": {"cubic_cell_side_angstrom": 10.521, "positions_angstrom": {"N": [[10.485, 8.955, 9.749], [3.746, 0.646, 6.517], [5.283, 10.436, 9.158], [6.593, 3.398, 1.429], [7.308, 0.525, 2.32], [9.2, 2.972, 4.502], [10.392, 10.515, 4.572], [10.337, 1.267, 10.375], [9.342, 3.455, 8.559], [7.465, 4.691, 6.824], [6.715, 2.448, 8.721], [9.336, 9.284, 1.403], [1.104, 3.698, 0.313], [5.162, 10.335, 4.193], [2.308, 6.09, 5.845], [6.908, 5.019, 9.315], [2.437, 1.869, 9.061], [7.59, 9.0, 4.12]], "O": [[0.688, 7.801, 4.257], [1.226, 8.138, 1.75], [4.847, 6.214, 7.191], [6.464, 10.101, 6.61], [7.541, 1.141, 4.816], [1.388, 4.124, 7.661], [4.636, 4.568, 4.748], [2.549, 5.928, 0.615], [6.337, 7.789, 9.183], [0.426, 1.788, 6.762], [0.552, 8.984, 6.585], [0.92, 2.101, 2.45], [6.871, 8.539, 1.436], [2.949, 1.261, 3.864], [0.861, 5.627, 2.564], [3.048, 1.796, 1.131], [0.84, 6.568, 8.047], [3.233, 3.643, 2.795], [8.024, 10.303, 9.714], [3.095, 6.939, 3.04], [4.025, 3.748, 10.177], [2.714, 9.183, 8.537], [4.267, 7.803, 0.607], [10.198, 5.285, 5.956], [5.407, 2.064, 3.032], [9.155, 2.889, 1.734], [2.514, 9.477, 4.851], [5.547, 7.275, 4.667], [8.65, 0.745, 7.22], [4.898, 10.343, 1.359], [6.933, 3.953, 3.926], [8.084, 6.286, 4.25], [10.415, 6.462, 0.38], [4.96, 5.578, 1.843], [7.431, 7.457, 6.484]], "Si": [[1.042, 5.372, 0.922], [3.731, 6.582, 1.525], [6.681, 10.261, 5.001], [1.434, 7.11, 3.026], [1.073, 5.47, 6.803], [7.176, 7.503, 4.837], [2.689, 2.824, 10.434], [7.763, 3.82, 8.27], [0.898, 9.271, 4.97], [5.575, 0.479, 2.649], [2.523, 2.184, 2.641], [9.525, 10.293, 10.44], [0.051, 2.419, 1.09], [7.909, 9.421, 2.393], [10.447, 8.097, 0.764], [3.605, 0.182, 4.897]], "Ta": [[3.551, 0.408, 8.298], [6.571, 6.414, 7.87], [4.097, 6.184, 5.421], [5.162, 3.991, 2.949], [7.746, 2.42, 2.934], [5.938, 3.598, 10.206], [5.622, 8.99, 0.088], [1.047, 8.388, 8.244], [0.473, 2.624, 8.438], [8.556, 4.686, 5.212], [7.032, 0.528, 8.242], [9.529, 1.286, 5.541]]}}, "structure_relaxed_by_dft": {"cubic_cell_side_angstrom": 10.521, "positions_angstrom": {"N": [[10.495, 8.954, 9.773], [3.734, 0.643, 6.539], [5.271, 10.421, 9.169], [6.516, 3.38, 1.353], [7.308, 0.522, 2.341], [9.195, 2.984, 4.511], [10.381, 0.044, 4.572], [10.314, 1.238, 10.452], [9.363, 3.485, 8.524], [7.508, 4.68, 6.765], [6.76, 2.419, 8.7], [9.33, 9.234, 1.416], [1.09, 3.654, 0.325], [5.169, 10.325, 4.209], [2.339, 6.116, 5.86], [6.851, 5.008, 9.228], [2.422, 1.792, 9.065], [7.64, 9.025, 4.12]], "O": [[0.649, 7.838, 4.245], [1.223, 8.101, 1.744], [4.89, 6.258, 7.06], [6.495, 10.075, 6.602], [7.575, 1.153, 4.831], [1.478, 4.157, 7.667], [4.629, 4.648, 4.652], [2.544, 5.895, 0.647], [6.256, 7.779, 9.174], [0.461, 1.752, 6.849], [0.483, 9.032, 6.589], [0.894, 2.169, 2.53], [6.843, 8.577, 1.433], [2.951, 1.254, 3.885], [0.849, 5.623, 2.581], [2.962, 1.697, 1.166], [0.857, 6.578, 8.065], [3.285, 3.605, 2.739], [8.029, 10.261, 9.713], [3.083, 6.941, 3.078], [4.004, 3.656, 10.217], [2.683, 9.121, 8.486], [4.183, 7.855, 0.637], [10.233, 5.286, 5.982], [5.431, 2.062, 3.107], [9.128, 2.862, 1.768], [2.504, 9.474, 4.872], [5.611, 7.345, 4.64], [8.624, 0.779, 7.237], [4.906, 10.375, 1.361], [6.963, 4.003, 3.853], [8.134, 6.322, 4.205], [10.423, 6.42, 0.37], [4.95, 5.615, 1.838], [7.469, 7.436, 6.474]], "Si": [[1.037, 5.327, 0.94], [3.709, 6.591, 1.531], [6.704, 10.265, 5.004], [1.405, 7.107, 3.036], [1.113, 5.488, 6.806], [7.222, 7.52, 4.821], [2.68, 2.714, 10.448], [7.766, 3.82, 8.225], [0.876, 9.303, 4.973], [5.591, 0.487, 2.664], [2.505, 2.17, 2.665], [9.523, 10.275, 10.478], [0.037, 2.388, 1.136], [7.913, 9.43, 2.408], [10.442, 8.054, 0.754], [3.621, 0.184, 4.925]], "Ta": [[3.531, 0.352, 8.319], [6.541, 6.459, 7.839], [4.079, 6.264, 5.265], [5.194, 3.982, 2.863], [7.801, 2.408, 3.04], [5.91, 3.576, 10.134], [5.576, 9.007, 0.105], [0.993, 8.402, 8.226], [0.503, 2.717, 8.457], [8.59, 4.728, 5.19], [7.048, 0.507, 8.251], [9.567, 1.335, 5.6]]}}, "run_times": ["a learned potential's quench at 7 K/ps in LAMMPS, 4 melts to a run, 4 runs (398 to 401 atoms): 3,005 to 3,061 s each on 4 vCPUs (Intel Xeon).", "a learned potential's quench of 6 small cells in LAMMPS (78 atoms): 261 s on 4 vCPUs (AMD EPYC).", "r²SCAN relaxation, 6 runs (78 to 81 atoms): 46 to 140 s each on 16 vCPUs (AMD EPYC, Intel Xeon).", "r²SCAN single point, 6 runs (78 to 81 atoms): 5 to 15 s each on 16 vCPUs (AMD EPYC, Intel Xeon).", "HSE06 single point, 6 runs (78 to 81 atoms): 18 to 31 s each on 16 vCPUs (AMD EPYC, Intel Xeon)."]}